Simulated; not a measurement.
{"property": "ideal tensile strength", "host": "Ru", "host_structure": "hcp", "load": "tension along [0 0 0 1]", "guest": "Sc on 1 of 16 Ru sites", "cell": "Ru15Sc", "series": ["The ideal strength of hcp Ru in tension along [0 0 0 1], with a guest on 1 of 16 Ru sites", "The ideal strength of hcp Ru in tension along [0 0 0 1], by its share of Sc on Ru sites"], "definition": "The crystal is stretched along [0 0 0 1], which is z, with its atoms and the other five stresses relaxed. The x axis is along [2 -1 -1 0]. The guests form an ordered, neutral superlattice, whether or not so much would dissolve. Its planes of guests can set the peak, so a random solution's strength may be quite different. The ideal strength is the first peak of the true stress against the engineering strain, along a path that keeps the cell's periodicity and the symmetry that the load leaves. It is an upper bound for a crystal with no defects, and real ones usually fail far below it.", "method": "r²SCAN, PBEsol and RPBE each relaxed the crystal and followed its own path, in VASP 6.6.1 (a patched build), in a cell of 16 atoms with 486 k-points and Methfessel–Paxton smearing of 0.2 eV. All values are from plane waves to 600 eV and the PAW datasets Ru_sv_GW and Sc_sv_GW. Stresses were corrected for the basis's Pulay stress. An optimiser of ours relaxed whatever the load's symmetry leaves free, until what was left should change the stress by about 1% or 0.02 GPa, though a point, even the peak, can be some 6% high where the crystal is about to give way. The highest point was then nudged, within that symmetry, and relaxed again more tightly. A fall of under 2% or 0.12 GPa isn't counted as a peak. The peak is the highest calculated point, so its strain can be off by half a step, and its stress can be about 2% low. The runs had no spin. With no load, the cell was also relaxed from a shake, which found nothing over 0.015 eV lower. The pure host that it's compared with was followed in the same supercell, with only the symmetry of the guest's site, so that it too can give way by a soft phonon that those allow. The pure host's path, on its own usual k-mesh, was tested near its highest stress, and further back if it was unstable there. The test took the phonons by finite displacements (Phonopy), at the 18 wavevectors of a supercell of 36 atoms with 216 k-points, and long waves in every direction from the elastic constants under that stress. It misses instabilities at other wavevectors, and any that has healed by that strain. Wavevectors are in the conventional cell's reciprocal vectors. There is no spin–orbit coupling, zero-point motion or temperature.", "known_errors": "Values of this sort haven't been checked against measurements. In a sample of cases, a finer k-mesh with less smearing moved most peaks by under 1%, but several metals' by up to 7%. Where a curve pauses, the mesh can also decide whether that pause counts as the first peak, and so change the value severalfold. Single points in a second code, our DFT code, on the same structures gave most peak stresses within 2%, and all over 1 GPa within 6%. A metal's first slope is less certain than its peak. In tests of a metal with a guest, the finer mesh moved changes from the pure host of under 20% by up to 2 percentage points, so a smaller change means little.", "doubts": ["Some of these results are doubtful; see the notes after them."], "peak_stress_GPa": {"r2SCAN": 31.1, "PBEsol": 33.9, "RPBE": 28.0}, "agreement": "The methods span 5.9 GPa, or 19% of their mean size.", "strain_at_the_peak_percent": {"r2SCAN": 12.5, "PBEsol": 13.6, "RPBE": 13.7}, "how_the_path_ends": {"r2SCAN, PBEsol and RPBE": "The stress passes through a smooth peak."}, "earlier_instability": "Whether a distortion that the path forbids sets in earlier wasn't tested. In r²SCAN, in the pure host, the path becomes unstable at about 7.2% strain and 34.7 GPa, which is 65% of its highest stress of 53.2 in its own cell, by a soft phonon at q = (0, 0.333, 0). So the guest's cell may not reach its peak either.", "pure_host_peak_stress_on_the_same_k_points_GPa": {"r2SCAN": 45.5, "PBEsol": 47.7, "RPBE": 39.8}, "change_from_the_pure_host_percent": {"r2SCAN": -31.7, "PBEsol": -28.8, "RPBE": -29.8}, "agreement_on_the_change": "The methods agree on the sign. They span 2.9 percentage points, or 10% of their mean size.", "unstrained_crystal": {"space_group": "P-6m2 (187)", "conventional_cell_to_which_the_indices_refer_as_a_mean_over_the_supercell": {"r2SCAN": {"a_ang": 2.717, "c_ang": 4.315, "gamma": 120.0}, "PBEsol": {"a_ang": 2.704, "c_ang": 4.297, "gamma": 120.0}, "RPBE": {"a_ang": 2.749, "c_ang": 4.367, "gamma": 120.0}}, "volume_that_the_guest_adds_good_to_about_1_r2SCAN_ang3": 4.9, "structure_r2SCAN": {"cell_ang": [[5.434, 0.0, 0.0], [-2.717, 4.706, 0.0], [0.0, 0.0, 8.63]], "atoms_ang": ["Ru 1.380 0.772 3.304", "Ru 0.000 1.569 5.394", "Ru 1.380 0.772 7.484", "Ru -1.368 3.916 1.079", "Ru 0.000 3.162 3.304", "Ru -1.392 3.902 5.394", "Ru 0.000 3.162 7.484", "Ru 2.717 1.580 1.079", "Ru 4.055 0.772 3.304", "Ru 2.717 1.608 5.394", "Ru 4.055 0.772 7.484", "Ru 1.368 3.916 1.079", "Ru 2.717 3.138 3.203", "Ru 1.392 3.902 5.394", "Ru 2.717 3.138 7.585", "Sc 0.000 1.569 1.079"]}}, "path_r2SCAN": {"columns": ["strain_percent", "stress_GPa", "energy_meV_per_atom", "volume_change_percent", "strain_along_x_percent", "strain_along_y_percent", "the_Ru–Ru_bond_that_stretches_most_ang"], "rows": ["0.0 | 0.0 | 0.0 | 0.0 | 0.0 | 0.0 | 2.672", "1.0 | 4.68 | 2.0 | 0.5 | -0.2 | -0.2 | 2.69", "2.5 | 11.1 | 12.1 | 1.3 | -0.6 | -0.6 | 2.721", "5.0 | 20.1 | 45.3 | 2.8 | -1.1 | -1.1 | 2.777", "7.5 | 27.0 | 94.9 | 4.3 | -1.5 | -1.5 | 2.851", "10.0 | 30.4 | 154.9 | 5.8 | -1.9 | -1.9 | 2.96", "12.5 | 31.1 | 218.4 | 7.2 | -2.4 | -2.4 | 3.066", "15.0 | 30.9 | 281.7 | 8.7 | -2.8 | -2.8 | 3.158", "17.5 | 30.3 | 343.9 | 10.1 | -3.2 | -3.2 | 3.24"]}, "path_PBEsol_strain_percent_and_stress_GPa": "0.0 0.0; 1.0 4.87; 2.5 11.6; 5.0 21.1; 7.5 28.4; 10.0 32.5; 12.5 33.9; 13.6 33.9; 15.0 33.8; 17.5 33.1", "path_RPBE_strain_percent_and_stress_GPa": "0.0 0.0; 1.0 4.17; 2.5 9.89; 5.0 17.9; 7.5 23.9; 10.0 26.9; 12.5 27.9; 13.7 28.0; 15.0 27.9; 17.5 27.3", "at_the_highest_stress_r2SCAN": {"space_group": "P-6m2 (187)", "stresses_xx_yy_zz_yz_xz_xy_GPa_tension_positive": [-0.02, -0.02, 31.1, 0.0, 0.0, 0.0], "bonds_in_the_cell_with_their_lengths_unstrained_and_here_ang": ["6 Ru–Ru: 2.67 to 3.07", "12 Ru–Ru: 2.72 to 3.07", "6 Ru–Sc: 2.74 to 3.08", "12 Ru–Ru: 2.62 to 2.68", "6 Ru–Ru: 2.63 to 2.68", "6 Ru–Ru: 2.63 to 2.67", "12 Ru–Ru: 2.72 to 2.70", "5 more sets", "3 Ru–Ru: 2.65 to 2.58", "6 Ru–Ru: 2.76 to 2.67", "3 Ru–Ru: 2.74 to 2.63"], "structure": {"cell_ang": [[5.306, 0.0, 0.0], [-2.653, 4.595, 0.0], [0.0, 0.0, 9.709]], "atoms_ang": ["Ru 1.334 0.761 3.880", "Ru 0.000 1.532 6.068", "Ru 1.334 0.761 8.256", "Ru -1.317 3.834 1.214", "Ru 0.000 3.072 3.880", "Ru -1.364 3.807 6.068", "Ru 0.000 3.072 8.256", "Ru 2.653 1.521 1.214", "Ru 3.971 0.761 3.880", "Ru 2.653 1.575 6.068", "Ru 3.971 0.761 8.256", "Ru 1.317 3.834 1.214", "Ru 2.653 3.063 3.388", "Ru 1.364 3.807 6.068", "Ru 2.653 3.063 8.748", "Sc 0.000 1.532 1.214"]}}, "notes_on_the_results": {"doubts": ["At the highest stress, r²SCAN has a state with moments of up to 0.49 μB that is 7.7 meV an atom lower. On the same structure its stress is about 30.3 GPa, against 31.1 without spin."]}, "run_times": ["r²SCAN relaxation of the crystal, in VASP, 2 runs (2 atoms): 38 to 491 s each on 16 vCPUs (AMD EPYC).", "r²SCAN relaxations of the crystal with its guest, in VASP (16 atoms): 4,334 s on 32 vCPUs (AMD EPYC).", "r²SCAN relaxations along the path, in VASP, 12 runs (16 atoms): 1,250 to 1,897 s each on 32 vCPUs (AMD EPYC, Intel Xeon).", "r²SCAN relaxations along the path, in VASP (2 atoms): 994 s on 16 vCPUs (AMD EPYC).", "r²SCAN phonons and stiffness of the unstrained crystal, in VASP (36 atoms): 9,406 s on 32 vCPUs (AMD EPYC).", "r²SCAN phonons and stiffness of the strained crystal, in VASP, 4 runs (36 atoms): 5,567 to 13,178 s each on 32 vCPUs (AMD EPYC, Intel Xeon).", "r²SCAN relaxation of the crystal, in VASP (16 atoms): 401 s on 32 vCPUs (Intel Xeon).", "r²SCAN single point at the peak, and a trial of moments, in VASP (16 atoms): 2,362 s on 32 vCPUs (Intel Xeon).", "PBEsol relaxation of the crystal, in VASP, 2 runs (16 atoms): 425 to 584 s each on 32 vCPUs (AMD EPYC, Intel Xeon).", "PBEsol relaxations along the path, in VASP, 9 runs (16 atoms): 1,153 to 1,669 s each on 32 vCPUs (AMD EPYC).", "RPBE relaxation of the crystal, in VASP, 2 runs (16 atoms): 313 to 859 s each on 32 vCPUs (AMD EPYC).", "RPBE relaxations along the path, in VASP, 9 runs (16 atoms): 1,304 to 2,352 s each on 32 vCPUs (AMD EPYC, Intel Xeon)."]}